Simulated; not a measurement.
{"series": "Adsorption of Zr(NEtMe)4 on the hydroxylated (100) faces of Si and Ge", "what_changes": "the share of Ge", "about": "These values are gathered from the members' own records, and the series may have further members that aren't given here. A pair of members is compared in the methods that have both. The methods disagree on it if two put it in opposite orders, each by more than any stated margin, and it's otherwise too close to tell if one is within that margin. Signs are counted likewise. A percentage is null where the mean size is within the margin. Agreement between methods doesn't show that they're right.", "quantities": [{"quantity": "adsorption energy, in eV", "methods_and_checks": ["Plane-wave PAW DFT, with one adsorbate in a periodic slab's cell. A learned potential proposed the poses, r²SCAN+rVV10 relaxed the best, and the other functionals took its lowest structure, which they relaxed again on metals and left as it was elsewhere, so another form may be lower in them. Each value is for the lowest structure found in which the adsorbate stays whole, counted from the clean slab and the free adsorbate, and is negative for binding. A member that reacted in every start, or in effect in its lowest structure, is missing. Reactions weren't searched for and no barrier was calculated, so a member with no remark on a lower product may be only metastable too. Members can also differ in their cell, as each one's coverage shows, and unlike surfaces in their slab's thickness and in how fully they're ended."], "members": [{"member": "Si(100)-(2×1), with one OH and one H on each dimer, and every OH on the same side of the row", "note": "0.4 per nm²; Zr bonded to the surface's O at 2.57 Å, hydrogen-bonded; counted from a metastable form of the clean slab; the search also met a lower product of a reaction, at -2.51 eV in r²SCAN+rVV10; its class is unchecked against measurements. ", "r²SCAN+rVV10": -1.1, "rev-vdW-DF2": -0.99, "RPBE-D3": -0.91, "HSE06-D3": -1.14, "ωB97M-V": -1.1}, {"member": "Si₀.₅Ge₀.₅(100), with OH on each dimer's Si and H on its Ge, on alternate sides of the row", "note": "0.4 per nm²; hydrogen-bonded; the search also met a lower product of a reaction, at -2.38 eV in r²SCAN+rVV10; its class is unchecked against measurements. ", "r²SCAN+rVV10": -1.09, "rev-vdW-DF2": -0.93, "RPBE-D3": -1.01, "HSE06-D3": -1.11, "ωB97M-V": -1.07}, {"member": "Ge(100)-(2×1), with one OH and one H on each dimer, and every OH on the same side of the row", "note": "0.4 per nm²; Zr bonded to the surface's O at 2.39 Å, hydrogen-bonded; the search also met a lower product of a reaction, at -2.67 eV in r²SCAN+rVV10; its class is unchecked against measurements", "r²SCAN+rVV10": -1.31, "rev-vdW-DF2": -1.12, "RPBE-D3": -1.09, "HSE06-D3": -1.31, "ωB97M-V": -1.35}], "agreement": {"margin": 0.05, "all methods": {"on_each_member's_sign": {"agree": 3, "disagree": 0}, "on_each_pair's_order": {"agree": 2, "disagree": 1}}, "rev-vdW-DF2 against r²SCAN+rVV10": {"on_each_member's_sign": {"agree": 3, "disagree": 0}, "on_each_pair's_order": {"agree": 2, "disagree": 0, "too_close_to_tell": 1}, "mean_difference": 0.153, "mean_absolute_difference_as_percent_of_the_mean_size": 13.1, "mean_absolute_difference_in_changes_between_members_as_percent_of_their_mean_size": 36.4}, "RPBE-D3 against r²SCAN+rVV10": {"on_each_member's_sign": {"agree": 3, "disagree": 0}, "on_each_pair's_order": {"agree": 2, "disagree": 0, "too_close_to_tell": 1}, "mean_difference": 0.163, "mean_absolute_difference_as_percent_of_the_mean_size": 14.0, "mean_absolute_difference_in_changes_between_members_as_percent_of_their_mean_size": 63.6}, "HSE06-D3 against r²SCAN+rVV10": {"on_each_member's_sign": {"agree": 3, "disagree": 0}, "on_each_pair's_order": {"agree": 2, "disagree": 0, "too_close_to_tell": 1}, "mean_difference": -0.02, "mean_absolute_difference_as_percent_of_the_mean_size": 1.7, "mean_absolute_difference_in_changes_between_members_as_percent_of_their_mean_size": 18.2}, "ωB97M-V against r²SCAN+rVV10": {"on_each_member's_sign": {"agree": 3, "disagree": 0}, "on_each_pair's_order": {"agree": 2, "disagree": 0, "too_close_to_tell": 1}, "mean_difference": -0.00667, "mean_absolute_difference_as_percent_of_the_mean_size": 1.7, "mean_absolute_difference_in_changes_between_members_as_percent_of_their_mean_size": 27.3}}}]}